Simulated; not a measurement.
{"material": "Fm-3m ThGe(100) on Fm-3m PbS(100)", "family": "metals on semiconductors and insulators", "design": {"substrate": "PbS", "film": "ThGe", "fit": 1}, "method": "One abrupt interface between two stoichiometric slabs in vacuum, at 0 K, with the film strained to the substrate. Indices are on the axes of each space group's standard setting. Each crystal was relaxed beforehand in r²SCAN+rVV10 in VASP. The learned potential PET-MAD ranked its faces and endings, and with D3 chose the arrangement, and but for magnetic metals and some other magnets set the film's thinning and inner displacements and each slab's far face, which DFT holds as they are. r²SCAN+rVV10 in our DFT code (PAW, 480 eV, dipole correction) relaxed up to 6 Å on each side of the interface, and the same atoms of each slab alone, for up to three pairs of endings. The values are those of the pair with the highest work of separation less the cost of its two cuts, which is the potential's less what the bare slabs gain in DFT. Band edges are those of the unstrained bulk crystals in HSE06, plus any spin–orbit shift, lined up by the atoms' potentials in each slab's middle, and followed to the interface along any field there. The spin–orbit shifts of PbS are HSE06's own, on that build. They're how far the whole zone's edges move, against the mean potential, when the coupling is turned on.", "check_against_measurements": {"summary": "The barriers were compared with published measurements on 249 pairs, whatever face was measured and with a pair's two barriers related by its measured gap, and were 0.45 eV off for electrons and 0.53 for holes (root mean square), with the largest misses on wide gaps. Their differences between two substrates under one metal beat predicting none, though for electrons only narrowly without the gaps of over 5 eV, but those between two metals on one substrate didn't: they were 0.44 eV off against 0.38, though 70% of those measured at 0.2 eV or more had the right sign. The works were compared with those of 62 pairs, mostly from liquid drops on ceramics or glass and then raised by 28% (the median by which the solid metals' calculated surface energies exceed their liquids' measured surface tensions), and were 0.76 J/m² too high on average, most of all on nitrides, SiC and diamond, and their differences were worse than predicting none (1.04 against 0.54 J/m²). The dipole is unchecked. Where two metals' barriers were calculated to differ by 0.65 eV or more, the measured difference was typically a third of that, so a ranking of metals is the calculation's, and may not hold in real contacts. The 25 electron barriers that were calculated at 0.6 eV or less, with 1.5 eV or more for holes, were 0.5 eV too low on average. About a fifth of the library was added after this comparison: most of its magnets, ordered alloys and semimetals, every crystal of over 24 atoms, and those with Pr, Nd or a noble gas. Eleven electron barriers with those metals, seven of them Cr's, were then 0.77 eV off, or 0.43 without Cr on BN, which was 2.2 eV too low. Three more were stopped unfinished.", "properties": {"electron barrier": {"bar": "missed, with an error in a change of substrate of 0.63 eV, against a bar of 0.40 and 1.31 for predicting no change", "least_change_taken_as_resolved": "0.65 eV"}, "hole barrier": {"bar": "missed, with an error in a change of substrate of 0.80 eV, against a bar of 0.40 and 1.71 for predicting no change", "least_change_taken_as_resolved": "0.8 eV"}}, "failed": {"a barrier's change between two metals on one substrate": "an error of 0.44 eV, against a bar of 0.40 and 0.38 for predicting no change", "work of separation": "an error in a change of 1.04 J/m², against a bar of 0.45 and 0.54 for predicting no change"}}, "known_limit": "Against measurements of liquid metals on crystals with a gap, this method's works of separation did worse than predicting no change. They are those of ideal, clean faces, and can be many times the measured ones, above all on diamond, SiC and nitrides. Our DFT code often warns that a k-mesh, which is shifted off Γ, lacks the crystal's symmetry. For 107 bulk crystals with that warning, the HSE06 gaps were within 0.1 eV of VASP's. Its effect on the slabs is untested.", "warnings": ["Nothing tests how far the two crystals would react in time, or whether this interface could be grown. Other faces, endings or oxygen contents can give very different values."], "caution": "Some of these results are doubtful; see the notes after them.", "substrate": {"formula": "PbS", "space_group": "Fm-3m", "lattice_lengths_A": [5.944, 5.944, 5.944], "face": "(100)", "cells_in_the_ending": 1, "outer_planes_before_relaxing": "PbS, PbS at 3.0 Å", "on_the_relaxed_bare_face": "each element's outermost atom lies at a depth of 0.0 Å for Pb and 0.0 Å for S", "hse06_gap_eV": 0.3, "r2scan_rvv10_gap_without_spin_orbit_coupling_eV": 0.59, "spin_orbit_coupling_included": true, "bare_ionisation_energy_eV": 4.4, "bare_electron_affinity_eV": 4.1}, "film": {"formula": "ThGe", "space_group": "Fm-3m", "lattice_lengths_A": [6.074, 6.074, 6.074], "face": "(100)", "cells_in_the_ending": 1, "outer_planes_before_relaxing": "ThGe, ThGe at 3.0 Å", "on_the_relaxed_bare_face": "each element's outermost atom lies at a depth of 0.0 Å for Ge and 0.1 Å for Th", "note": "The lattice lengths are the unstrained crystal's, and the bare levels the strained film's.", "bare_work_function_eV": 3.76}, "fit": "1 cell of ThGe(100) on 1 of PbS(100), with [01-1] along [011], in 17.7 Å² and 24 atoms; the film is strained by −2.1% and −2.1% in the plane and +0.5% along its normal", "values": {"electron_barrier_eV": null, "hole_barrier_eV": null, "work_of_separation_J_per_m2": 1.65, "shortest_distance_across_A": 2.8, "interface_dipole_eV": null}, "standard_errors": {"electron_barrier_eV": null, "hole_barrier_eV": null, "interface_dipole_eV": null}, "definitions": {"electron_barrier_eV": "The substrate's conduction edge less the Fermi level.", "hole_barrier_eV": "The Fermi level less the substrate's valence edge.", "work_of_separation_J_per_m2": "The energy to part the interface into two relaxed slabs, with the film still strained.", "shortest_distance_across_A": "The shortest distance between an atom of the substrate and one of the film.", "interface_dipole_eV": "How far joining raises the film's levels against the substrate's, from where a common vacuum level puts them.", "standard_errors": "Rough allowances for tied endings, a field in a slab, charge in r²SCAN's bands or a semimetal's gap on the k-mesh. They aren't statistical, and leave out the method's own error."}, "search": ["the learned potential PET-MAD, with D3's dispersion, relaxed 32 placings, and has a work of separation of 1.57 J/m² for this one", "PbS ends, before relaxing and in one cell of its face, in PbS, PbS at 3.0 Å", "ThGe ends, before relaxing and in one cell of its face, in ThGe, ThGe at 3.0 Å"], "other_endings": [], "bonding": "shortest distance across 2.80 Å (Th–S, the film's atom first); contacts within 1.17 times their covalent radii and 0.7 Å of both atoms' shortest: Th–S 5.7 per nm² at 2.80 Å, Ge–Pb 5.7 per nm² at 2.93 Å", "structure": {"cell_A": [[4.203, 0.0, 0.0], [0.0, 4.203, 0.0], [0.0, 0.0, 46.08]], "symbols": "Pb S Pb S Pb S Pb S Pb S Pb S Pb S Pb S Th Ge Th Ge Th Ge Th Ge", "substrate_atoms": 16, "positions_from_the_learned_potential_A": [[2.11, 2.1, 6.54], [0.01, 0.01, 6.59], [0.0, 4.2, 9.36], [2.11, 2.1, 9.32], [2.1, 2.1, 12.47], [0.0, 0.0, 12.47], [0.0, 0.0, 15.44], [2.1, 2.1, 15.44], [2.1, 2.1, 18.42], [0.0, 0.0, 18.42], [0.0, 0.0, 21.39], [2.1, 2.1, 21.39], [2.1, 2.11, 24.31], [0.01, 4.2, 24.26], [0.0, 0.01, 27.54], [2.11, 2.11, 27.48], [0.02, 0.01, 39.35], [2.12, 2.11, 39.54], [2.11, 2.11, 36.38], [0.01, 0.01, 36.41], [0.01, 0.02, 33.39], [2.11, 2.12, 33.36], [2.11, 2.12, 30.34], [0.01, 0.02, 30.37]], "relaxed_positions_A": [[2.11, 2.1, 6.54], [0.01, 0.01, 6.59], [0.0, 4.2, 9.36], [2.11, 2.1, 9.32], [2.1, 2.1, 12.47], [0.0, 0.0, 12.47], [0.0, 0.0, 15.44], [2.1, 2.1, 15.44], [2.1, 2.1, 18.42], [0.0, 0.0, 18.42], [0.0, 0.0, 21.39], [2.1, 2.1, 21.39], [2.1, 2.11, 24.27], [-0.0, 4.2, 24.26], [0.01, 0.01, 27.49], [2.11, 2.11, 27.52], [0.01, 0.01, 39.44], [2.12, 2.11, 39.63], [2.11, 2.11, 36.47], [0.0, 0.01, 36.5], [0.01, 0.01, 33.45], [2.11, 2.11, 33.42], [2.11, 2.11, 30.32], [0.01, 0.01, 30.42]], "largest_force_eV_per_A": 0.005}, "notes_on_the_results": {"warnings": ["Spin–orbit coupling may close or invert PbS's gap, so its edges may be out by a few tenths of an eV.", "The comparison with measurements had no search of the whole zone, and took every spin–orbit shift from r²SCAN, so it doesn't test how the edges of PbS are found here."], "why_null": "Values of electron_barrier_eV, hole_barrier_eV and interface_dipole_eV that aren't known to be sound are left out."}, "run_times": ["structure search with the learned potential PET-MAD and D3 (24 atoms): 68 s on 16 vCPUs (AMD EPYC).", "r²SCAN+rVV10 potentials and edges of a bulk crystal in our DFT code (2 atoms): 5 s on 16 vCPUs (AMD EPYC).", "HSE06 band edges of a bulk crystal in our DFT code (2 atoms): 8 s on 16 vCPUs (AMD EPYC).", "r²SCAN+rVV10 relaxation of a slab in our DFT code, 3 runs (8 to 24 atoms): 15 to 92 s each on 16 vCPUs (AMD EPYC, Intel Xeon).", "r²SCAN+rVV10 single point of a slab in our DFT code, 3 runs (8 to 24 atoms): 12 to 58 s each on 16 vCPUs (AMD EPYC).", "HSE06 band edges of PbS, at listed points and over the zone, in our DFT code (2 atoms): 9 s on 16 vCPUs (AMD EPYC).", "HSE06 band edges of PbS over the zone, without and with spin–orbit coupling, each started from r²SCAN, in our DFT code (2 atoms): 54 s on 16 vCPUs (Intel Xeon)."]}